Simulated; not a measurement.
{"formula": "KMoO3F", "space_group": "P2_1/m", "property": "effective masses", "method": {"name": "r²SCAN without spin–orbit coupling or phonons, as the bare bands' conductivity masses, averaged over each edge's carriers at 300 K", "program": "The DFT code and BoltzTraP2 26.3.1"}, "notes": ["A carrier's mass is the harmonic mean over directions.", "The distance to the next band is the least at one k-point, among the states within 0.1 eV of the edge.", "Values are capped at 50 mₑ. A heavier mass is only rough, and the interpolation's noise can make it far too light.", "Coordinates of k are in the reciprocal axes of the conventional cell.", "The remaining notes are on the crystal's structure and ground state.", "In a wide-gap oxide of Ti, V, Nb, Ta, Mo or W, the gap in r²SCAN is typically 0 to 15% below the measured edge of absorption, by our tests."], "caution": "Some of these results are doubtful; see the notes after them.", "structure": {"cell": {"a": 6.854, "b": 3.733, "c": 7.761, "beta": 106.29}, "sites": [["K", "2e", 0.084, 0.25, 0.242], ["Mo", "2e", 0.3993, 0.25, 0.8091], ["O", "2e", 0.2121, 0.25, 0.6103], ["O", "2e", 0.5843, 0.25, 0.1135], ["O", "2e", 0.6174, 0.25, 0.7421], ["F", "2e", 0.1685, 0.25, 0.9363]], "relaxed_in": "r²SCAN", "starting_structure": "a guess, made by putting other elements into another crystal's structure, and relaxing or resizing it with learned potentials"}, "values": {"electron_mass_mₑ": 3.4, "electron_masses_by_direction_mₑ": {"along b": 1.2, "along [101]": 22, "at 7° from [10−1]": "over 50"}, "electron_density_of_states_mass_mₑ": 16, "effective_density_of_conduction_states_at_300_K_per_cm3": 1.5e+21, "conduction_bottom_at": "near k = (0.46, 0.38, 0.05)", "distance_to_the_next_conduction_band_eV": 0.0, "hole_mass_mₑ": 12, "hole_masses_by_direction_mₑ": {"along b": 4.3, "at 3° from a": "over 50", "at 3° from the normal to the ab plane": "over 50"}, "hole_density_of_states_mass_mₑ": 25, "effective_density_of_valence_states_at_300_K_per_cm3": 3.2e+21, "valence_top_at": "near k = (0.44, 0.45, −0.04)", "distance_to_the_next_valence_band_eV": 0.0}, "ground_state": {"method": "r²SCAN", "program": "dft", "energy_above_hull_meV_per_atom": 6, "magnetic_order": "none"}, "notes_on_the_results": {"notes": ["Electrons, whose edge lies at a point near k = (0.46, 0.38, 0.05): 1.21 mₑ along b, 22.2 along [101] and 730 at 7° from [10−1], with a harmonic mean of 3.45. Their density-of-states mass, with all bands and valleys, is 15.6 mₑ. At the edge's own wavevector, the next band lies 0.07 eV higher. Among the states within 0.1 eV of the edge, that vertical distance falls to zero.", "Holes, whose edge lies at a point near k = (0.44, 0.45, −0.04): 4.29 mₑ along b, 110 at 3° from a and 460 at 3° from the normal to the ab plane, with a harmonic mean of 12.3. Their density-of-states mass, with all bands and valleys, is 25.4 mₑ. At the edge's own wavevector, the next band lies 0.02 eV lower. Among the states within 0.1 eV of the edge, that vertical distance falls to zero.", "HSE06 puts the valence top at zone-boundary point k = (0, 0.5, 0), so the holes' masses may differ from these."], "on_the_method": {"known_error": "We have no test on bands as narrow as its electrons' and holes', whose masses depend strongly on the functional, and whose real carriers often hop as small polarons."}}, "run_times": {"this_property": ["r²SCAN single point with band energies, 2 runs (12 atoms, 50 k-points): 5 s (bands at 2 k-points) and 13 s (bands at 84 k-points) on 4 vCPUs.", "r²SCAN single point with band energies, 4 runs (12 atoms, 50 k-points): from 9 s (bands at 266 k-points) to 16 s (bands at 320 k-points) on 16 vCPUs (Intel Xeon), summing to 50 s.", "BoltzTraP2, band interpolation and Boltzmann transport (12 atoms, 7 bands, 600 irreducible k-points): 8 s on 4 vCPUs (Intel Xeon).", "Together these used 15 vCPU-minutes."]}}